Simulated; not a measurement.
{"series": "Single impacts of Ar on α-cristobalite SiO₂(101) with 4.9 single silanols per nm², along the normal, aimed at point 1 of an evenly scattered sequence", "what_changes": "the impact's energy", "about": "These values are gathered from the members' own records, and the series may have further members that aren't given here. A pair of members is compared in the methods that have both. The methods disagree on it if two put it in opposite orders, each by more than any stated margin, and it's otherwise too close to tell if one is within that margin. Signs are counted likewise. A percentage is null where the mean size is within the margin. Agreement between methods doesn't show that they're right.", "quantities": [{"quantity": "the share of its energy that the projectile takes away, in %", "methods_and_checks": ["Each value is from one trajectory of a neutral atom into a slab at rest, by Born–Oppenheimer dynamics in VASP in the functional that is named. It hasn't been checked against measurements. The periodic cells are small, which can change what leaves and the damage. Such cells were tested against much larger ones with Ar, on a learned potential. Where either cell lost an atom off its top, both lost as many in about 70%. The counts of broken bonds differed by 28% of their mean. Bonds are judged by distance."], "members": [{"member": "25 eV", "note": "In r²SCAN: The Ar is still trapped at the end, and once relaxed lies 3.3 Å beneath the host's top, 2.59 Å from the nearest O. Nothing leaves within 236 fs. Once relaxed, atoms of the slab that have moved by over 1 Å: 3 H (the deepest began 0.1 Å above the host's top). The furthest move is 2.09 Å. Bonds between its remaining atoms that are broken: none. New ones: none. Its own record lists a doubt.", "r²SCAN": 0.0}, {"member": "50 eV", "note": "In r²SCAN: The Ar is still trapped at the end, and once relaxed lies 3.4 Å beneath the host's top, 2.60 Å from the nearest O. Nothing leaves within 273 fs. Once relaxed, atoms of the slab that have moved by over 1 Å: 10 O and 5 H (the deepest began 2.6 Å beneath the host's top), of which 1 took a like atom's place (1 with no change of bonds, as when a group turns). The furthest move is 5.00 Å. Bonds between its remaining atoms that are broken: 1 Si–O. New ones: 1 Si–O (1.71 Å). Its own record lists a doubt.", "r²SCAN": 0.0}]}, {"quantity": "the projectile's greatest depth beneath the host's highest atom, in Å", "methods_and_checks": ["Each value is from one trajectory of a neutral atom into a slab at rest, by Born–Oppenheimer dynamics in VASP in the functional that is named. It hasn't been checked against measurements."], "members": [{"member": "25 eV", "note": "Its own record lists a doubt.", "r²SCAN": 4.13}, {"member": "50 eV", "note": "Its own record lists a doubt.", "r²SCAN": 4.97}]}, {"quantity": "the greatest kinetic energy of any of the slab's atoms, in eV", "methods_and_checks": ["Each value is from one trajectory of a neutral atom into a slab at rest, by Born–Oppenheimer dynamics in VASP in the functional that is named. It hasn't been checked against measurements."], "members": [{"member": "25 eV", "note": "Its own record lists a doubt.", "r²SCAN": 5.22}, {"member": "50 eV", "note": "Its own record lists a doubt.", "r²SCAN": 8.35}]}, {"quantity": "the potential energy at the step with the greatest force on the projectile, in eV", "methods_and_checks": ["Single points in VASP on structures from one r²SCAN trajectory for each member, counted from the slab at rest and the projectile far away. All the methods share those structures, and what an impact leaves is partly chance, so their agreement doesn't make a jump between members a trend. No such energy has been checked against a measurement."], "members": [{"member": "25 eV", "note": "Its own record lists a doubt.", "r²SCAN": 5.25, "r²SCAN+rVV10": 5.12, "PBEsol": 4.88, "RPBE": 5.71}, {"member": "50 eV", "note": "Its own record lists a doubt.", "r²SCAN": 27.18, "r²SCAN+rVV10": 26.82, "PBEsol": 25.23, "RPBE": 27.29}], "agreement": {"margin": 0.2, "all methods": {"on_each_member's_sign": {"agree": 2, "disagree": 0}, "on_each_pair's_order": {"agree": 1, "disagree": 0}}, "r²SCAN+rVV10 against r²SCAN": {"on_each_member's_sign": {"agree": 2, "disagree": 0}, "on_each_pair's_order": {"agree": 1, "disagree": 0}, "mean_difference": -0.245, "mean_absolute_difference_as_percent_of_the_mean_size": 1.5, "mean_absolute_difference_in_changes_between_members_as_percent_of_their_mean_size": 1.0}, "PBEsol against r²SCAN": {"on_each_member's_sign": {"agree": 2, "disagree": 0}, "on_each_pair's_order": {"agree": 1, "disagree": 0}, "mean_difference": -1.16, "mean_absolute_difference_as_percent_of_the_mean_size": 7.2, "mean_absolute_difference_in_changes_between_members_as_percent_of_their_mean_size": 7.2}, "RPBE against r²SCAN": {"on_each_member's_sign": {"agree": 2, "disagree": 0}, "on_each_pair's_order": {"agree": 1, "disagree": 0}, "mean_difference": 0.285, "mean_absolute_difference_as_percent_of_the_mean_size": 1.8, "mean_absolute_difference_in_changes_between_members_as_percent_of_their_mean_size": 1.6}}}, {"quantity": "the lasting energy of the relaxed slab and of all that left it, in eV", "methods_and_checks": ["Single points in VASP on structures from one r²SCAN trajectory for each member, counted from the slab at rest and the projectile far away. All the methods share those structures, and what an impact leaves is partly chance, so their agreement doesn't make a jump between members a trend. No such energy has been checked against a measurement. The periodic cells are small, which can change what leaves and the damage. Such cells were tested against much larger ones with Ar, on a learned potential. Where either cell lost an atom off its top, both lost as many in about 70%. The counts of broken bonds differed by 28% of their mean. Bonds are judged by distance."], "members": [{"member": "25 eV", "note": "Its own record lists a doubt.", "r²SCAN": 2.17, "r²SCAN+rVV10": 2.02, "PBEsol": 2.21, "RPBE": 2.98}, {"member": "50 eV", "note": "Its own record lists a doubt.", "r²SCAN": 6.67, "r²SCAN+rVV10": 6.52, "PBEsol": 6.25, "RPBE": 7.42}], "agreement": {"margin": 0.3, "all methods": {"on_each_member's_sign": {"agree": 2, "disagree": 0}, "on_each_pair's_order": {"agree": 1, "disagree": 0}}, "r²SCAN+rVV10 against r²SCAN": {"on_each_member's_sign": {"agree": 2, "disagree": 0}, "on_each_pair's_order": {"agree": 1, "disagree": 0}, "mean_difference": -0.15, "mean_absolute_difference_as_percent_of_the_mean_size": 3.4, "mean_absolute_difference_in_changes_between_members_as_percent_of_their_mean_size": 0.0}, "PBEsol against r²SCAN": {"on_each_member's_sign": {"agree": 2, "disagree": 0}, "on_each_pair's_order": {"agree": 1, "disagree": 0}, "mean_difference": -0.19, "mean_absolute_difference_as_percent_of_the_mean_size": 5.2, "mean_absolute_difference_in_changes_between_members_as_percent_of_their_mean_size": 10.2}, "RPBE against r²SCAN": {"on_each_member's_sign": {"agree": 2, "disagree": 0}, "on_each_pair's_order": {"agree": 1, "disagree": 0}, "mean_difference": 0.78, "mean_absolute_difference_as_percent_of_the_mean_size": 17.6, "mean_absolute_difference_in_changes_between_members_as_percent_of_their_mean_size": 1.3}}}]}